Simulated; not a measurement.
{"property": "nucleation of a metal on a surface: a small cluster, flat against heaped", "metal": "Zn", "atoms": 2, "substrate": "Ru(0001), with a quarter layer of O in hcp hollows (2×2)", "series": ["Zn clusters on Ru(0001), with a quarter layer of O in hcp hollows (2×2), by the number of atoms", "Clusters of 2 atoms on Ru(0001), with a quarter layer of O in hcp hollows (2×2), by the metal", "Clusters of 2 Zn atoms, by the substrate"], "slab": "The slab was cut from the bulk crystal, with 4 atomic layers. The lowest 2 are held at the bulk's places. Its cell has 68 atoms.", "method": "Plane-wave PAW DFT, with a dipole correction, a 3×3 k-mesh and 0.15 eV of Gaussian smearing, from which the energies are extrapolated to none. r²SCAN+rVV10 (cutoff 570 eV) chose the structures. RPBE (510 eV) and PBEsol (510 eV) relaxed those again wherever they give a value, with no wider search. All are on r²SCAN+rVV10's lattice. In the DFT code each final energy had a search for lower electronic states with collinear spins, which doesn't try every magnetic order. There is no spin–orbit, zero-point or thermal term, and no vibrations were calculated. The free atom is in each method's lowest state, which needn't be the real atom's.", "search": "The learned potentials PET-MAD-S v1.6.0 and PET-OMat-S v1.0.0 (with D3) and a third one relaxed 350 random, grown and altered starts, and any that split or came within 4.3 Å of its periodic image was dropped. r²SCAN+rVV10 at 450 eV on a 2×2 k-mesh shifted off Γ began to relax 11 of their low structures, and went on with 4, of which 4 had the full settings. A potential also chose some of the relaxations' steps, but every structure here ends on DFT's own forces (at most 0.06 eV/Å, or 0.08 in the other relaxed methods).", "definitions": "A cluster is heaped if an atom sits on top of others, or stands over 1.2 Å above one and clearly further from the slab, so an upright one counts. Any other is called flat, and can be tilted, puckered or even three-dimensional. Either may be a saddle. One under which a bond of the slab has parted counts apart, as reacted. Reactions, alloying and defects weren't searched for. But for their difference, the energies are of the lower of flat and heaped, and a positive binding is a gain.", "known_errors": "This method missed our own marks against measurements. In r²SCAN+rVV10, dimers' binding on metals had a median error of 47% (0.09 eV; always guessing the measured median gives 34%), too strong in 6 of 14, with the right sign in 10 of 11 changes over 0.1 eV. Lone atoms' binding, nearly all on metals, had a median error of 26% (0.53 eV; always guessing the measured median gives 15%), too strong in 21 of 26, with the right sign in 48 of 62 changes over 0.1 eV. Whether the flat cluster of six is the lower gave the observed wetting in 50 of 59 pairs, and wrongly said 'wets' in 9 and 'does not wet' in 0, while guessing that metals alone are wetted gets 50. No nitride, silica or passivated face was among these. A search of twice the effort from another seed, on 25 random pairs of this sort, ended over 0.1 eV lower for 8 of 129 structures and as much higher for 1 (by at most 1.2 eV, or 11% of that one's binding against free atoms). It found 6 forms that the first hadn't, and missed 3. With a denser mesh (and a metal one layer thicker) or a wider sheet, the binding per atom of 12 clusters of four against free atoms moved by at most 0.09 eV (2%). Heaped less flat moved by at most 0.11 eV (10% of its mean size), but for one case whose new search missed the lowest heap, by 2.0 eV.", "doubts": ["Some of these results are doubtful; see the notes after them."], "energies_eV": {"heaped less flat, for the whole cluster (positive if flat is lower)": {"r²SCAN+rVV10": 1.09, "RPBE": 0.41, "PBEsol": 1.02}, "binding per atom, against lone adatoms": {"r²SCAN+rVV10": 0.17, "RPBE": 0.08, "PBEsol": 0.15}, "binding of the last atom, against a lone adatom": {"r²SCAN+rVV10": 0.35, "RPBE": 0.16, "PBEsol": 0.29}, "energy per atom over the bulk metal": {"r²SCAN+rVV10": 0.03, "RPBE": 0.0, "PBEsol": 0.01}, "binding per atom, against free atoms": {"r²SCAN+rVV10": 1.66, "RPBE": 0.74, "PBEsol": 1.57}}, "agreement_on_the_sign": {"heaped less flat, for the whole cluster (positive if flat is lower)": "all 3 methods agree", "binding per atom, against lone adatoms": "all 3 methods agree"}, "structures_in_r²SCAN+rVV10": {"surface_cell_ang": [[10.79, 0.0], [-5.39, 9.34]], "flat": {"shape": "a line", "raised_atoms": 0, "distances_between_neighbours_ang": [2.53], "each_atom's_nearest_in_the_slab_ang": ["Ru 2.55, Ru 2.56, Ru 2.64, O 2.85", "Ru 2.55, Ru 2.56, Ru 2.64, O 2.85"], "heights_over_the_clean_slab's_highest_atom_but_H_ang": [0.92, 0.92], "largest_move_of_a_slab_atom_but_H_ang": 0.1, "bader_charge_e": 0.62, "atoms'_Hirshfeld_moments_muB": [0.0, 0.0], "moment_of_the_cell_muB": 0.0, "work_function_eV": 4.55, "binding_within_the_cluster_lifted_off_and_frozen_eV": -0.02, "binding_of_that_frozen_cluster_to_the_slab_eV": 3.34, "distance_to_its_periodic_image_ang": 8.3, "atoms_from_its_middle_ang": ["Zn -1.27 0.00 0.00", "Zn 1.27 0.00 0.00"], "nearest_slab_atoms_ang": ["Ru 0.00 -0.68 -2.11", "Ru -2.73 -0.60 -2.02", "Ru 2.73 -0.60 -2.02", "Ru -1.42 1.67 -2.04", "Ru 1.42 1.67 -2.04", "O 2.73 -2.28 -0.88", "O -2.73 -2.28 -0.88", "O 0.00 2.54 -0.88"]}, "heaped": {"shape": "a line", "raised_atoms": 1, "distances_between_neighbours_ang": [2.43], "each_atom's_nearest_in_the_slab_ang": ["O 4.42", "Ru 2.54, Ru 2.54, Ru 2.54"], "heights_over_the_clean_slab's_highest_atom_but_H_ang": [3.32, 0.91], "largest_move_of_a_slab_atom_but_H_ang": 0.08, "bader_charge_e": 0.45, "atoms'_Hirshfeld_moments_muB": [0.0, 0.0], "moment_of_the_cell_muB": 0.0, "work_function_eV": 3.92, "binding_within_the_cluster_lifted_off_and_frozen_eV": -0.1, "binding_of_that_frozen_cluster_to_the_slab_eV": 2.33, "distance_to_its_periodic_image_ang": 10.8, "atoms_from_its_middle_ang": ["Zn -0.06 0.14 1.21", "Zn 0.06 -0.14 -1.21"], "nearest_slab_atoms_ang": ["Ru 0.07 -1.66 -3.24", "Ru 1.38 0.62 -3.24", "Ru -1.25 0.62 -3.25", "O -2.69 1.45 -2.09", "O 2.82 1.45 -2.09", "O 0.06 -3.33 -2.09"]}}, "lone_adatom": {"binding_against_the_free_atom_eV": {"r²SCAN+rVV10": 1.48, "RPBE": 0.66, "PBEsol": 1.43}, "in_r²SCAN+rVV10": {"each_atom's_nearest_in_the_slab_ang": ["Ru 2.46, Ru 2.70, Ru 2.70"], "heights_over_the_clean_slab's_highest_atom_but_H_ang": [0.92], "largest_move_of_a_slab_atom_but_H_ang": 0.07, "bader_charge_e": 0.33, "atoms'_Hirshfeld_moments_muB": [0.0], "moment_of_the_cell_muB": 0.0, "work_function_eV": 4.82}}, "free_atom's_unpaired_electrons": {"r²SCAN+rVV10": 0.0, "RPBE": 0.0, "PBEsol": 0.0}, "bulk_metal_cohesive_energy_eV": {"r²SCAN+rVV10": 1.69, "RPBE": 0.74, "PBEsol": 1.58}, "clean_slab_in_r²SCAN+rVV10": {"work_function_eV": 5.3}, "notes_on_the_results": {"doubts": ["The clean slab is magnetic in r²SCAN+rVV10, which may be an artefact, and the energies there include whatever of that magnetism the metal quenches."]}, "run_times": ["relaxations with a learned potential, and not DFT, 5 runs (69 to 70 atoms): 1 to 15 s each on one shared H100.", "search for a cluster's structures on the learned potential PET-MAD-S v1.6.0, 2 runs (69 to 70 atoms): 136 to 293 s each on 8 vCPUs (AMD EPYC).", "search for a cluster's structures on the learned potential PET-OMat-S v1.0.0, 2 runs (69 to 70 atoms): 59 to 162 s each on 8 vCPUs (AMD EPYC, Intel Xeon).", "r²SCAN+rVV10 points of a first look at a cluster, in the DFT code, 9 runs (69 to 70 atoms): 10 to 12 s each on one H100.", "r²SCAN+rVV10 points of a first look at a cluster (first steps chosen on PET-OMat-S v1.0.0, corrected to them), in the DFT code, 5 runs (69 to 70 atoms): 15 to 20 s each on one H100.", "r²SCAN+rVV10 points of a first look at a cluster (first steps chosen on PET-MAD-S v1.6.0, corrected to them), in the DFT code, 4 runs (69 to 70 atoms): 18 to 21 s each on one H100.", "r²SCAN+rVV10 points that relax a cluster, with the search for lower states, in the DFT code, 2 runs (70 atoms): 60 s each on one H100.", "r²SCAN+rVV10 points that relax a cluster, with the search for lower states (first steps chosen on PET-MAD-S v1.6.0, corrected to them), in the DFT code, 3 runs (69 to 70 atoms): 75 to 105 s each on one H100.", "RPBE points that relax a cluster, with the search for lower states, in the DFT code (70 atoms): 26 s on one H100.", "PBEsol points that relax a cluster, with the search for lower states, in the DFT code (70 atoms): 24 s on one H100.", "r²SCAN+rVV10 single points of a cluster lifted off its slab, with the search for lower states, in the DFT code, 2 runs (2 atoms): 9 to 11 s each on one H100.", "RPBE points that relax a cluster, with the search for lower states (first steps chosen on PET-MAD-S v1.6.0, corrected to them), in the DFT code (70 atoms): 32 s on one H100.", "PBEsol points that relax a cluster, with the search for lower states (first steps chosen on PET-MAD-S v1.6.0, corrected to them), in the DFT code (70 atoms): 26 s on one H100.", "r²SCAN+rVV10 relaxation of a clean slab (68 atoms): 922 s on 16 vCPUs (AMD EPYC).", "test of whether clusters break a slab's bonds, on the learned potential PET-MAD-S v1.6.0 (72 atoms): 125 s on 4 vCPUs (AMD EPYC).", "test of whether clusters break a slab's bonds, on the learned potential PET-OMat-S v1.0.0 (72 atoms): 74 s on 4 vCPUs (AMD EPYC).", "drawing of a cluster's random starts, 14 runs (69 to 74 atoms): 2 to 4 s each on 4 vCPUs (AMD EPYC, Intel Xeon).", "r²SCAN+rVV10 points that relax a cluster, with the search for lower states (first steps chosen on PET-OMat-S v1.0.0, corrected to them), in the DFT code (69 atoms): 63 s on one H100.", "RPBE relaxation of a clean slab, 2 runs (68 atoms): 31 to 399 s each on 16 vCPUs (AMD EPYC).", "RPBE points that relax a cluster, with the search for lower states (first steps chosen on PET-OMat-S v1.0.0, corrected to them), in the DFT code (69 atoms): 36 s on one H100.", "PBEsol relaxation of a clean slab, 2 runs (68 atoms): 29 to 449 s each on 16 vCPUs (AMD EPYC).", "PBEsol points that relax a cluster, with the search for lower states (first steps chosen on PET-OMat-S v1.0.0, corrected to them), in the DFT code (69 atoms): 26 s on one H100.", "r²SCAN+rVV10 single point of a clean slab, with the search for lower states, in the DFT code (68 atoms): 1,071 s on 16 vCPUs (AMD EPYC).", "r²SCAN+rVV10 states of a free atom in the DFT code (1 atoms): 24 s on 8 vCPUs (AMD EPYC).", "r²SCAN+rVV10 relaxation of a bulk metal in the DFT code (2 atoms): 16 s on 8 vCPUs (AMD EPYC).", "RPBE single point of a clean slab, with the search for lower states, in the DFT code (68 atoms): 249 s on 16 vCPUs (AMD EPYC).", "RPBE states of a free atom in the DFT code (1 atoms): 15 s on 8 vCPUs (AMD EPYC).", "RPBE relaxation of a bulk metal in the DFT code (2 atoms): 10 s on 8 vCPUs (AMD EPYC).", "PBEsol single point of a clean slab, with the search for lower states, in the DFT code (68 atoms): 247 s on 16 vCPUs (AMD EPYC).", "PBEsol states of a free atom in the DFT code (1 atoms): 13 s on 8 vCPUs (AMD EPYC).", "PBEsol relaxation of a bulk metal in the DFT code (2 atoms): 9 s on 8 vCPUs (AMD EPYC)."]}